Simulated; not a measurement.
{"formula": "K3OsO4(OH)2", "space_group": "P2_1/m", "property": "effective masses", "method": {"name": "r²SCAN without spin–orbit coupling or phonons, as the bare bands' conductivity masses, averaged over each edge's carriers at 300 K", "program": "The DFT code and BoltzTraP2 26.3.1"}, "notes": ["A carrier's mass is the harmonic mean over directions.", "The distance to the next band is the least at one k-point, among the states within 0.1 eV of the edge.", "A density-of-states mass is that of one band with both spins which would hold as many carriers.", "Spin–orbit coupling on its heavy atoms can change the masses markedly.", "The moments are held in their order, which a real crystal may have lost at 300 K. Another order, even of nearly the same energy, can halve or double a heavy mass.", "Values are capped at 50 mₑ. A heavier mass is only rough, and the interpolation's noise can make it far too light.", "Coordinates of k are in the reciprocal axes of the conventional cell.", "The remaining notes are on the crystal's structure and ground state.", "The magnetic orders were compared without spin–orbit coupling, which is strong on Os, and can change which is lowest.", "r²SCAN can choose the wrong magnetic order, or give one to a crystal that really has none."], "caution": "Some of these results are doubtful; see the notes after them.", "structure": {"cell": {"a": 6.399, "b": 9.439, "c": 6.49, "beta": 117.56}, "sites": [["K", "2e", -0.0013, 0.25, 0.065], ["K", "4f", 0.2427, 0.5721, 0.5215], ["Os", "2e", 0.3943, 0.25, 0.8088], ["O", "2e", 0.1472, 0.25, 0.5255], ["O", "2e", 0.5221, 0.25, 0.116], ["O", "4f", 0.1802, 0.0843, 0.8448], ["O", "4f", 0.4279, 0.6121, 0.228], ["H", "4f", 0.2823, 0.0308, 0.9831]], "relaxed_in": "r²SCAN", "starting_structure": "a guess, made by putting other elements into another crystal's structure, and relaxing or resizing it with learned potentials"}, "values": {"electron_mass_mₑ": 24, "electron_masses_by_direction_mₑ": {"at 4° from a": 18, "along b": 20, "at 4° from the normal to the ab plane": "over 50"}, "electron_density_of_states_mass_mₑ": 12, "effective_density_of_conduction_states_at_300_K_per_cm3": 9.9e+20, "conduction_bottom_at": "zone-boundary point k = (0, 0, 0.5)", "distance_to_the_next_conduction_band_of_its_spin_eV": 0.0, "distance_to_the_conduction_bottom_of_the_other_spin_eV": 0.16, "hole_mass_mₑ": 13, "hole_masses_by_direction_mₑ": {"along b": 9.0, "at 9° from a": 9.9, "at 9° from the normal to the ab plane": 41}, "hole_density_of_states_mass_mₑ": 7.4, "effective_density_of_valence_states_at_300_K_per_cm3": 5.1e+20, "valence_top_at": "zone-boundary point k = (0.5, 0, −0.5)", "distance_to_the_next_valence_band_of_its_spin_eV": 0.0, "distance_to_the_valence_top_of_the_other_spin_eV": 1.38}, "ground_state": {"method": "r²SCAN", "program": "dft", "energy_above_hull_meV_per_atom": 0, "magnetic_order": "ferromagnetic", "kind_of_order_is_decided_in_this_method": false}, "notes_on_the_results": {"notes": ["Electrons, whose edge lies at the zone-boundary point k = (0, 0, 0.5): 17.6 mₑ at 4° from a, 20.3 along b and 54 at 4° from the normal to the ab plane, with a harmonic mean of 24.0. Their density-of-states mass, that of one band with both spins which would hold as many carriers as all their valleys do, is 11.6 mₑ. At the edge's own wavevector, the next band of its spin lies 0.06 eV higher. Among the states within 0.1 eV of the edge, that vertical distance falls to zero. The other spin's edge lies about 0.16 eV higher.", "The gap of these bands, 0.82 eV, is well under HSE06's, 2.12, so their edges may be other states than the real ones, or have other shapes.", "The remaining notes are on the crystal's structure and ground state.", "The magnetic order is undecided, since the lowest states are too close to rank with confidence.", "The gap depends on the order: in r²SCAN and on the same k-points, another state, with opposed spins and no net moment, has a gap that is 0.07 eV wider.", "Without a U, the gap in r²SCAN of a compound with moments on an open d shell can be several times too narrow."], "on_the_method": {"known_error": "We have no test on magnets or on bands as narrow as its electrons' and holes', whose masses depend strongly on the functional, and whose real carriers often hop as small polarons."}}, "run_times": {"this_property": ["r²SCAN single point with band energies, 6 runs (24 atoms, 120 k-points, spin-polarised): from 19 s (bands at 2 k-points) to 2.2 min (bands at 320 k-points) on 16 vCPUs (Intel Xeon), summing to 6.2 min.", "BoltzTraP2, band interpolation and Boltzmann transport (24 atoms, 8 bands, 248 irreducible k-points): 4 s on 4 vCPUs (AMD EPYC).", "Together these used 99 vCPU-minutes."]}}